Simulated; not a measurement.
{"film": "amorphous InGaZnO₄ of low density (4.75 g/cm³)", "defect": "an added N₂ molecule", "series": "N₂ molecules in amorphous InGaZnO₄ of low density (4.75 g/cm³), from site to site", "method": "Plane-wave PAW DFT in our DFT code, at the one k-point (¼, ¼, ¼) and at the film's own fixed lattice. r²SCAN found the structures, with the middle of a smooth cutoff at 330 eV in the searches and then at 540 eV. HSE06, DD-PBE0 and HISS are single points at those structures, at 510 eV. DD-PBE0 has 1/ε∞ = 0.337 of exact exchange, by the film's calculated ε∞, and HISS is a double range-separated hybrid. An even number of electrons was relaxed without spin, and then tested for a lower magnetic state in r²SCAN, but not in the hybrids. \"HSE06, relaxed\" is no single point, but has each structure converged again in HSE06. At each charge DFT relaxed starting structures about the site. Where a first round of those gave a form of the wanted sort, with an even number of electrons, a learned potential proposed more. The lowest form of that sort was taken, which needn't be the lowest in the cell. Where hops were searched, it then settled, step by step, into any lower minimum that it reaches with its charge kept, either over less than 0.2 eV or, if that minimum is no hop away, by a way no higher than its lowest hop. The film wasn't annealed about it. Only whole, neutral N₂ was searched. The first starts lay within about 3.5 Å of the chosen O, and were followed wherever they relaxed to. No dispersion correction was added, which would lower a molecule's energy in the film. Its turning and rattling are treated as harmonic vibrations, which is crude in a wide void. A hop moves the defect by over 1.5 Å, or changes which anions are bonded to each other. It keeps its charge all the way, and in r²SCAN has a barrier back of at least 0.15 eV. Ways on which the charge leaves for a band weren't aimed at, and don't count. A hop may only cross the void that it's in, and leaving that can take several times as much, so the lowest doesn't show how mobile it is. It starts beside its cell's widest void, so the barriers to leaving that are probably higher than those between narrower places. A hop's barrier is r²SCAN's highest saddle over the start, with no zero-point energy or correction for images. Where it has several, those within 0.1 eV of that one were tested too, and some lower ones, as where its prefactor is large. Its rate adds the waiting time over any of them that lengthens the wait by a quarter or more in some method. An untested one may still be the slowest. A rate is along that one way, and counts no time in any minimum but the start. A hop's end may fall further. A single hop may be undone, so these aren't the activation energies of diffusion. Climbing-image nudged elastic bands (NEBs) ran towards the likeliest neighbouring minima. A saddle was sought at each hump, and any that converged was relaxed down both sides, until saddles, or NEBs with no hump, joined the two ends, or a few rounds had run. The lowest hops found are given, with each sort of end in turn. Rates are from harmonic transition-state theory with quantum modes and no thermal expansion, times Skodje and Truhlar's tunnelling factor for a parabolic barrier. A prefactor is one saddle's rate divided by exp(−barrier/kT), so it includes the zero-point energy, which the barrier leaves out. Every method's rate has r²SCAN's prefactor, in which any other mode within 15 cm⁻¹ of zero counts as 15. The modes are the whole cell's, at the lower cutoff. Structures and charges are r²SCAN's. A way that was still unjoined after a few rounds of NEBs was dropped, unless those put it under every joined hop, in which case more were run. In, Ga and Zn count as bonded to O, F or N within 2.65, 2.35 and 2.5 Å, and to Cl within 0.35 more. Two anions are bonded within 2.1 Å, or 2.3 with Cl. A metal's count of O leaves out an added O₂. Its bond to O is broken or made if it passes that length by 0.15 Å on both sides.", "film's_making": "The film is modelled by 8 cubic, periodic and stoichiometric cells of 168 atoms, with no surface and no hydrogen of their own. A learned potential cooled each from a melt, at 10 K/ps from 1,900 to 700 K, in a swollen box that it then released, which left it less dense, with wider voids. r²SCAN relaxed the cells to zero pressure, though a cube keeps a shear stress of about 1 GPa, and aged them: it put a vacancy (neutral, and +2) or a proton at each O, or a hydride beside each metal atom, relaxed, undid that and relaxed again, and kept any form that was over 0.04 eV lower with no O–O or metal–metal bond. A wider search can still find lower ones. A sputtered or ALD film isn't made so, and its structure may differ.", "known_errors": "At 14 sites of seven such defects in two compositions, r²SCAN's search was repeated with about twice the starts and paths. Two, of F and Cl in an O's place, found lower starts and hadn't ended. Of the others' 14 lowest barriers, eight stayed within 0.05 eV, and six fell, by 3 to 23%, so a lower hop is often missed. Converged again in cells four times as large, in r²SCAN at the lower cutoff, 13 barriers moved by 0.06 eV (root mean square; 4% of their mean), and one of them by about 20%. Another, which moves 26 atoms, didn't converge there. At the same structures, 94 r²SCAN barriers, none of them O₂'s, differed in VASP by 0.05 eV (root mean square; 4% of their mean), and the oxide ion's by 9%. Against the RPA at the same structures, 131 barriers of F, Cl, N₂ and the oxide ion differed by 8% in r²SCAN, 4% in HSE06, 5% in DD-PBE0 and 14% in HISS (root mean squares, over their mean of 1.3 eV). These defects' prefactors weren't tested, and nor was the harmonic approximation.", "lab_check": "We know of no measured barrier or rate that is surely this defect's, so these values are unchecked.", "cell": {"atoms": "In24 Ga24 Zn24 O96", "side_Å": 13.91, "film's_density_g/cm³": 4.75}, "site": "cell 2, site 118, an O that was chosen beside its cell's widest void", "charges": [{"charge": "0", "start": {"it_is": "an N₂ molecule", "bonds": ["N–N at 1.092 Å"], "its_anions": [{"atom": "N", "its_metals_(and_how_many_O_each_has)": "none", "Bader_charge_e": 0.12}, {"atom": "N", "its_metals_(and_how_many_O_each_has)": "Zn at 2.30 Å (3 O)", "Bader_charge_e": -0.1}]}, "search": "48 relaxations at neighbouring places, 12 NEBs and 6 saddles, some of which may be the same", "hops": "None with a converged saddle, and its charge and spin kept all the way, was found within about 4 eV, which doesn't show that there is none.", "notes": ["It also shifts to and from a neighbouring place, over less than 0.2 eV and with too low a barrier back to count as a hop."]}], "note_on_the_runs": "A run of rough relaxations has up to four, with the time of all and the steps of the longest.", "run_times": ["rough r²SCAN relaxations of a search, in our DFT code, 12 runs (170 atoms): 891 to 3,673 s each on 4 vCPUs (AMD EPYC, Intel Xeon).", "rough r²SCAN bands, with their saddles and descents, in our DFT code, 12 runs (170 atoms): 241 to 9,115 s each on 4 vCPUs (AMD EPYC, Intel Xeon)."]}